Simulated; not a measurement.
{"reaction": "Al(CH3)3 + AlI3 → Al(CH3)2I + Al(CH3)I2", "what": "Exchange of ligands in the gas: CH3 on Al changes places with I on the Al of AlI3.", "about": "One reaction of two uncharged molecules in the gas. The first is a precursor for atomic layer or chemical vapour deposition, a fragment of one or the product of its earlier exchanges, and the other a co-reactant, etchant, by-product or radical that it may meet. Such reactions run where doses overlap, and are only analogues of those on a surface. The reaction was listed by rule, so the same pair may react faster in another way, and its molecules may never have been made. Each is taken as a monomer, though some, such as BH3 and many of Al's, dimerise. Formulas show which atoms are joined, and no multiple bonds.", "method": {"program": "PySCF 2.15.1, in Gaussian basis sets with density fitting. Elements beyond Kr have scalar-relativistic core potentials, and lighter ones no relativity.", "search": "The learned potential OrbMol-v2 searched each molecule's shapes, conformers and spins. It sought the path from random guesses with the bonds half made, and by drawing the free molecules together, and followed each saddle down on both sides. Isomers of one complex are taken to interconvert freely.", "structures": "The lowest few forms of each molecule and the lowest path's saddles were relaxed in ωB97X-D3(BJ), in def2-TZVP with def2-SVP on C and H. So were that path's intermediates, and the reactants' complex and the deepest one where the potential binds them by over 34 kJ/mol, in one whole spin. That functional also gave the harmonic vibrations (by finite differences), the dipoles, the Mayer bond orders and the Hirshfeld charges, whose free atoms are spherical, spin-restricted Hartree–Fock ones.", "energies": "Single points on those structures in def2-TZVPD, with no counterpoise correction. ωB97M-V is the main method, and each molecule has the spin that is lowest in it. Open shells are unrestricted, and so is a singlet saddle, pair's complex or molecule with a partly filled d shell, where ωB97X-D3(BJ) finds that lower. Those states were tested for stability only in that functional, from which the others start. The d⁰ molecules of Cr, Ru and Os were tested too, unless a doubt says otherwise, but are taken as open shells only where all four functionals prefer that by 8 kJ/mol or more, since exact exchange favours it. Other singlet molecules are restricted and untested. r²SCAN has no exact exchange, and usually puts barriers too low. Spin–orbit coupling is left out, but for the levels of free O, OH and halogen atoms, which are from separate first-order PBE0 runs in our DFT code.", "CCSD(T)": "On restricted Hartree–Fock orbitals with a frozen core, in def2-TZVPP, plus MP2's change on going to def2-QZVPP. It isn't extrapolated to a complete basis. Transition metals' outer s and p shells, and the d shells of Ga to Br and In to I, are correlated in these valence bases with no counterpoise correction, which overbinds their saddles and complexes (by up to 26 kJ/mol, or 39%, in a few tests in MP2).", "thermal_terms": "Ideal gases at 1 bar, of rigid rotors with unscaled harmonic vibrations, each in one conformer. The entropy of modes under about 100 cm⁻¹ is damped by Grimme's formula. All the methods share these terms.", "rates": "Transition-state theory from the free reactants over each saddle, with Eckart's tunnelling. That is in series with their meeting, as hard spheres 5 Å across, and with the products' parting, by detailed balance with such a meeting (or for a single product, with its falling apart at kT/h). They're forward rates, in the limit of high pressure, with any complex in a steady state. An error of 10 kJ/mol changes one eightfold at 300 °C. The shared entropies' error can be tenfold too, and isn't in the spread."}, "known_errors": ["Against measurements on small molecules, ωB97M-V missed three of our five marks. Its reaction enthalpies are off by 7 kJ/mol on average (8%) in 27 cases with no transition metal, which passed, and by 20 (24%) in 14 with one, which missed. Its 16 rates of abstraction are off threefold on average, which passed. Its 12 other rates are off twentyfold, and their changes between like cases by 106%, which missed. The worst are its only two of transition metals: Ti(NMe2)4 with NH3 is ten million times too slow, for no known reason, and Fe(CO)4 with H2, which changes spin, 20,000 times too fast. Its 20 activation energies are off by 7 kJ/mol (42%), which missed. In that order CCSD(T), which lacks that Ti case, is off by 6%, 16%, elevenfold, eightfold and 21%. Four more cases have no calculated rate. Nearly all the rates are of silanes and germanes, and none is of Mo, W, Ru, Rh or Ir, nor of an exchange between centres, a silylation, an addition to an oxo or a transfer of O.", "In 47 random cases with a rate, most of them small, a separate search from other random starts gave one over ten times higher in 1 (2%), by 300,000 times, and over ten times lower in 2.", "DFT refines only the potential's lowest saddle for a stage, unless that fails. "], "molecules": {"Al(CH3)3": {"spin": "singlet", "reacting_bonds": ["Al–C 1.96 Å, order 1.05"], "dipole_D": 0.01, "symmetry_number": 6}, "AlI3": {"spin": "singlet", "reacting_bonds": ["Al–I 2.43 Å, order 1.29"], "charges_e": ["Al +0.35"], "dipole_D": 0.01, "symmetry_number": 6}, "Al(CH3)2I": {"spin": "singlet", "reacting_bonds": ["Al–I 2.47 Å, order 1.13"], "charges_e": ["Al +0.53"], "dipole_D": 2.25, "symmetry_number": 2}, "Al(CH3)I2": {"spin": "singlet", "reacting_bonds": ["Al–C 1.93 Å, order 1.14"], "charges_e": ["Al +0.44"], "dipole_D": 1.76, "symmetry_number": 2}}, "reaction_enthalpy_at_298_K_kJ_mol": {"ωB97M-V": -31.2, "PW6B95-D3(BJ)": -28.3, "PBE0-D3(BJ)": -30.3, "r²SCAN-D4": -30.8, "CCSD(T)": -29.3, "range": "2.9 kJ/mol, 10% of their mean size", "signs": "agree"}, "of_which_zero_point_kJ_mol": 2.0, "reaction_entropy_at_298_K_J_mol_K": 27.5, "ωB97M-V_reaction_free_energy_at_1_bar_kJ_mol": {"100 °C": -41.7, "200 °C": -44.7, "300 °C": -47.7, "400 °C": -50.8}, "paths": [{"whole_spin": "singlet", "tries": 64, "path": "The lowest found. A lower one may exist.", "stages": [{"no_barrier": "On the potential the free reactants can fall together into an intermediate with both the old and the new bonds with no barrier. ωB97X-D3(BJ) single points at 23 places on that approach, from +2 to -146 kJ/mol over those molecules in their lowest spins, show none over 4 kJ/mol, though one between two of them wouldn't show, and that functional and basis tend to bind more than ωB97M-V does."}, {"no_barrier": "On the potential the free products can fall together into an intermediate with both the old and the new bonds with no barrier. ωB97X-D3(BJ) single points at 25 places on that approach, from +2 to -116 kJ/mol over those molecules in their lowest spins, show none over 4 kJ/mol, though one between two of them wouldn't show, and that functional and basis tend to bind more than ωB97M-V does."}], "lowest_complexes_found": [{"what": "the products' complex", "enthalpy_over_the_free_reactants_at_298_K_kJ_mol": {"ωB97M-V": -140.9, "PW6B95-D3(BJ)": -146.3, "PBE0-D3(BJ)": -149.0, "r²SCAN-D4": -136.8, "range": "12.2 kJ/mol, 9% of their mean size", "signs": "agree"}, "entropy_at_298_K_J_mol_K": -170.6, "parting": ["Al–C 4.39 Å, order 0.00", "Al–I 2.61 Å, order 0.71"], "forming": ["Al–I 2.66 Å, order 0.61", "Al–C 1.93 Å, order 1.18"], "other_bonds_between_the_two": ["Al–I 2.66 Å, order 0.61"], "charge_on_the_first_reactants_atoms_e": -0.12}, {"what": "an intermediate with both the old and the new bonds", "enthalpy_over_the_free_reactants_at_298_K_kJ_mol": {"ωB97M-V": -105.6, "PW6B95-D3(BJ)": -111.6, "PBE0-D3(BJ)": -114.6, "r²SCAN-D4": -105.1, "range": "9.5 kJ/mol, 9% of their mean size", "signs": "agree"}, "entropy_at_298_K_J_mol_K": -180.7, "parting": ["Al–C 2.17 Å, order 0.50", "Al–I 2.58 Å, order 0.76"], "forming": ["Al–I 2.66 Å, order 0.58", "Al–C 2.05 Å, order 0.78"], "other_bonds_between_the_two": ["Al–Al 2.83 Å, order 0.15"], "charge_on_the_first_reactants_atoms_e": 0.05}, {"what": "the reactants' complex", "enthalpy_over_the_free_reactants_at_298_K_kJ_mol": {"ωB97M-V": -43.7, "PW6B95-D3(BJ)": -42.7, "PBE0-D3(BJ)": -47.9, "r²SCAN-D4": -40.6, "range": "7.3 kJ/mol, 17% of their mean size", "signs": "agree"}, "entropy_at_298_K_J_mol_K": -147.7, "parting": ["Al–C 2.00 Å, order 0.88", "Al–I 2.47 Å, order 1.16"], "forming": ["Al–I 5.30 Å, order 0.00", "Al–C 2.25 Å, order 0.56"], "charge_on_the_first_reactants_atoms_e": 0.3}]}], "rates": {"no_saddle": "The methods enter only by the reaction's free energy, so their agreement says nothing of the rate's error.", "°C": [100, 200, 300, 400], "log10_rate_constant_cm3_per_molecule_and_s": {"hard spheres": [-9.5, -9.5, -9.5, -9.4]}, "ωB97M-V_log10_chance_per_collision": [0.0, 0.0, 0.0, 0.0], "ωB97M-V_limited_at_300_°C_by": "the reactants' meeting, so this is only a ceiling, and the need to line up can make the real rate far lower"}, "run_times": ["search over shapes, conformers and spins, with the learned potential OrbMol-v2, 4 runs (4 to 13 atoms): 13 to 26 s each on 4 vCPUs (AMD EPYC, Intel Xeon).", "ωB97X-D3(BJ) relaxations and vibrations, and single points in four functionals, in PySCF, 2 runs (10 to 13 atoms): 277 to 320 s each on 4 vCPUs (AMD EPYC).", "ωB97X-D3(BJ) relaxations and vibrations, and single points in four functionals, in PySCF, 2 runs (4 to 7 atoms): 127 to 143 s each on 8 vCPUs (AMD EPYC).", "search for a reaction's path, with the learned potential OrbMol-v2 (17 atoms): 399 s on 16 vCPUs (AMD EPYC).", "ωB97X-D3(BJ) single points along a path, in PySCF, 2 runs (17 atoms): 344 to 488 s each on 16 vCPUs (AMD EPYC).", "ωB97X-D3(BJ) relaxation of a complex, its vibrations, and single points in four functionals, in PySCF, 3 runs (17 atoms): 1,186 to 1,641 s each on 16 vCPUs (AMD EPYC, Intel Xeon).", "CCSD(T) in a triple-zeta basis, and MP2 in that and a quadruple-zeta one, in PySCF, 4 runs (4 to 13 atoms): 258 to 398 s each on 8 vCPUs (AMD EPYC)."]}